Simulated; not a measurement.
{"property": "cleavage with guests", "host": "Co", "host_structure": "hcp", "plane": "(0 0 0 1)", "guest": "Fe on Co sites", "coverage": "4.78 per nm², which is 1 in 4 of the plane's own cells", "series": ["The cleavage of hcp Co on (0 0 0 1), with guests on Co sites, 1 in 4 cells", "The cleavage of hcp Co on (0 0 0 1), with Fe on Co sites"], "definition": "The guests lie in an ordered sheet at the cut. The work of separation is the energy to part the crystal at a cut, per unit area, and so is the sum of the two new faces' energies. The rigid one moves the two sides apart with no atom relaxed, and the traction is its slope with the opening. The relaxed work's change for each guest is the guest's energy on the new face less that in the crystal, which is the segregation energy in Rice and Wang's theory of embrittlement. A negative one weakens the crystal. The number of guests is fixed, as in a fast fracture, and every cell is neutral. The relaxed work takes them from their lowest form in the crystal to their lowest on a face, and the rigid one parts the crystal as it has relaxed around them. The rigid values are those of one cut. The cut one layer further along, or one that leaves the guests on the other half, can be weaker. Other defects of the same atoms in the crystal, such as an interstitial guest beside a vacancy, weren't searched, and may be lower. The z axis is the plane's normal, so a slab's upper face is (0 0 0 1).", "method": "PBEsol in VASP 6.6.1 (a patched build), on 32 sites that are 15.9 Å thick, in a cell of 4.91 × 4.91 Å at 60°, with about 12.5 Å of vacuum once they're apart. The learned potential PET-OMat ranked the plane's cuts, of which PBEsol's lowest was taken, and searched the clean faces for a reconstruction in this cell. It then relaxed the guest from the faces' outermost Co sites, and from each sort of Co site in the crystal, in 22 relaxations. PBEsol relaxed the lowest forms, and every value and structure here is DFT's. In the crystal the plane's lattice and the cell's lean were held, and its height relaxed on the coarser mesh, so the traction at no opening isn't quite zero. The guest started from 3 μB, which VASP spreads over all its valence electrons, so that its d shell gets under half. Proposed forms in which a layer peels off, or a whole dense plane of a clean face slides onto other sites, were left out, since in a metastable crystal they begin another phase. The slab's middle, with 8 of its atoms, was held as in the crystal. The rest was relaxed on 36 k-points, and the energy is on 81 k-points, with Methfessel–Paxton smearing of 0.16 eV and, where its faces differ, a dipole correction. A relaxation had that only if the slab has a gap and its two vacuum levels differ by over 1 eV. The closed cell has the same points in the plane, and its cut was opened by lengthening its third vector, with fewer points along that as it opens, which can move the curve's tail by up to 3% of the work. All values are from plane waves to 600 eV and the PAW datasets Co_sv_GW and Fe_sv_GW. Stresses were corrected for the basis's Pulay stress. The runs had collinear spin, from a ferromagnetic start. r²SCAN, RPBE and r²SCAN+rVV10 repeated the key energies, and the traction at PBEsol's peak, as single points on its structures, strained to their own lattices, but for r²SCAN+rVV10, which is on r²SCAN's. The other functionals had the starting moments of PBEsol's magnetic states, and tried no others. Bader's charges are from critic2. Neighbours are listed out to 2.98 Å, or to 1.22 times the nearest one's distance if that is more, and gaps are those on the k-mesh. There is no spin–orbit coupling, zero-point motion or temperature.", "known_errors": "On the cases calculated so far, the main method missed its check against published measurements, most of them taken from abstracts or at second hand: against solutes' measured enthalpies of segregation to elements' surfaces, the sign was right in 63 of 69. The size was off by 85% (0.33 eV) at the median of 30, and typically 1.7 times the measured one, and the order was right in 87% of the pairs whose measurements differ by over 30%. In a few tests, a finer k-mesh, a thicker slab or single points in a second code, our DFT code, moved a guest's change in the relaxed work by about 0.01 eV, or under 1% of its cell's work. A harder search of 9 random cases moved none by over 0.01 eV. Those forms are included, but a face, or a guest on a site, may have a lower one too. The changes in the rigid work and the traction depend far more on the guest's form, and on how it lies to the cut: with N in AlN, two equally low forms give the first as 0.0 and −1.0 eV. r²SCAN overstates ferromagnetic metals' moments, so PBEsol is the main method here.", "change_in_the_relaxed_work_eV_per_guest": {"PBEsol": -0.04, "r2SCAN": 0.07, "RPBE": -0.01, "r2SCAN+rVV10": 0.06}, "agreement_on_that_change": "The methods disagree on the sign. The methods span 0.11 eV, or 244% of their mean size.", "change_in_the_relaxed_work_percent": {"PBEsol": -0.7, "r2SCAN": 1.2, "RPBE": -0.1, "r2SCAN+rVV10": 0.9}, "change_in_the_rigid_work_eV_per_guest": {"PBEsol": -0.05, "r2SCAN": -0.01, "RPBE": -0.02, "r2SCAN+rVV10": -0.01}, "change_in_the_peak_traction_percent": {"PBEsol": -0.8, "r2SCAN": 0.0, "RPBE": -0.7, "r2SCAN+rVV10": -0.4}, "agreement_on_the_traction's_change": "Every method is within 1.5 percentage points of zero.", "relaxed_work_of_separation_J_per_m2": {"with_guests": {"PBEsol": 5.03, "r2SCAN": 4.43, "RPBE": 3.79, "r2SCAN+rVV10": 5.12}, "clean": {"PBEsol": 5.07, "r2SCAN": 4.38, "RPBE": 3.8, "r2SCAN+rVV10": 5.07}}, "peak_traction_GPa": {"with_guests": {"PBEsol": 36.0, "r2SCAN": 34.7, "RPBE": 28.7, "r2SCAN+rVV10": 36.7}, "clean": {"PBEsol": 36.3, "r2SCAN": 34.7, "RPBE": 28.9, "r2SCAN+rVV10": 36.9}}, "cut": {"bonds_broken_in_the_cell": "12 Co–Co of 2.44 Å", "outermost_atoms": "4 Co on both faces", "gap_between_its_atomic_planes_ang": 1.98}, "perfect_crystal_PBEsol": {"space_group": "P6_3/mmc (194)", "conventional_cell_to_which_the_indices_refer": {"a_ang": 2.457, "c_ang": 3.969, "gamma": 120.0}, "atoms": [{"element": "Co", "neighbours_ang": "6 Co at 2.439, 6 Co at 2.457", "bader_charge_e": 0.0, "moment_muB": 1.64}]}, "guest_in_the_crystal_PBEsol": {"distance_from_the_cut's_middle_ang": 1.0, "neighbours_ang": "12 Co at 2.460", "bader_charge_e": 0.22, "moment_muB": 2.44, "expansion_along_the_normal_on_the_coarser_mesh_ang": 0.04, "that_on_the_finer_mesh_estimated_from_its_remaining_stress_ang": 0.02, "starts_on_the_coarser_mesh": [{"start": "one of the search's, from 3 μB on the guest", "ended": "as the one given"}], "structure": {"cell_ang": [[4.915, 0.0, 0.0], [2.457, 4.256, 0.0], [0.0, 0.0, 15.919]], "atoms_ang": ["Co -1.229 -0.713 1.015", "Co -1.229 0.709 2.987", "Co -1.229 -0.710 4.980", "Co -1.229 0.709 6.965", "Co -1.229 -0.710 8.949", "Co -1.229 0.709 10.942", "Co -1.229 -0.713 12.914", "Co 0.003 1.420 1.015", "Co 0.000 2.838 2.996", "Co 0.000 1.419 4.980", "Co 0.001 2.837 6.965", "Co 0.000 1.419 8.949", "Co 0.000 2.838 10.933", "Co 0.003 1.420 12.914", "Co -0.001 2.838 14.924", "Co 1.229 -0.709 0.988", "Co 1.229 0.709 2.996", "Co 1.229 -0.709 4.978", "Co 1.229 0.710 6.965", "Co 1.229 -0.709 8.951", "Co 1.229 0.709 10.933", "Co 1.229 -0.709 12.941", "Co 1.229 0.708 14.924", "Co 2.454 1.420 1.015", "Co 2.458 2.838 2.996", "Co 2.457 1.419 4.980", "Co 2.456 2.837 6.965", "Co 2.457 1.419 8.949", "Co 2.458 2.838 10.933", "Co 2.454 1.420 12.914", "Co 2.459 2.838 14.924", "Fe -1.229 0.709 14.924"]}}, "guest_on_a_face_PBEsol": {"face": "upper", "height_over_the_host's_outermost_atom_ang": 0.06, "neighbours_ang": "9 Co at 2.458", "bader_charge_e": 0.2, "moment_muB": 2.65, "work_function_eV": {"upper_face": 5.15, "lower_face": 5.13}, "moment_muB_per_cell": 52.19, "starts_on_the_coarser_mesh": [{"start": "one of the search's, from 3 μB on the guest", "ended": "as the one given"}], "structure": {"cell_ang": [[4.915, 0.0, 0.0], [2.457, 4.256, 0.0], [0.0, 0.0, 26.4]], "atoms_ang": ["Co -1.229 -0.709 6.295", "Co -1.229 0.709 8.223", "Co -1.229 -0.709 10.238", "Co -1.229 0.709 12.203", "Co -1.229 -0.709 14.188", "Co -1.229 0.709 16.160", "Co -1.229 -0.709 18.158", "Co 0.000 1.419 6.295", "Co 0.000 2.837 8.224", "Co -0.001 1.418 10.238", "Co 0.000 2.837 12.203", "Co 0.000 1.419 14.188", "Co 0.001 2.837 16.156", "Co -0.001 1.418 18.158", "Co 0.002 2.836 20.106", "Co 1.228 -0.709 6.295", "Co 1.228 0.709 8.224", "Co 1.228 -0.709 10.237", "Co 1.228 0.709 12.203", "Co 1.228 -0.709 14.188", "Co 1.228 0.710 16.156", "Co 1.228 -0.709 18.170", "Co 1.228 0.711 20.106", "Co 2.457 1.419 6.295", "Co 2.457 2.837 8.224", "Co 2.458 1.418 10.238", "Co 2.457 2.837 12.203", "Co 2.457 1.419 14.188", "Co 2.456 2.837 16.156", "Co 2.458 1.418 18.158", "Co 2.455 2.836 20.106", "Fe -1.229 0.709 20.164"]}}, "clean_slab_PBEsol": {"work_function_eV": 5.13, "moment_muB_per_cell": 51.3, "largest_move_from_the_crystal's_sites_ang": 0.04}, "rigid_opening_with_guests_PBEsol": {"columns": ["opening_ang", "energy_J_per_m2", "traction_GPa", "largest_moment_muB"], "rows": ["0 | 0.0 | 0.12 | 2.44", "0.25 | 0.4 | 27.9 | 2.57", "0.45 | 1.048 | 35.3 | 2.62", "0.55 | 1.406 | 36.0 | 2.64", "0.65 | 1.765 | 35.4 | 2.65", "0.9 | 2.597 | 30.5 | 2.67", "1.4 | 3.816 | 18.2 | 2.68", "2.2 | 4.736 | 6.2 | 2.67", "apart | 5.108 | – | 2.66"]}, "rigid_opening_clean_PBEsol": {"columns": ["opening_ang", "energy_J_per_m2", "traction_GPa", "largest_moment_muB"], "rows": ["0 | 0.0 | -0.28 | 1.64", "0.25 | 0.416 | 28.7 | 1.7", "0.45 | 1.076 | 35.7 | 1.74", "0.54 | 1.403 | 36.3 | 1.75", "0.65 | 1.801 | 35.6 | 1.76", "0.9 | 2.638 | 30.7 | 1.77", "1.4 | 3.866 | 18.5 | 1.77", "2.2 | 4.782 | 6.15 | 1.76", "apart | 5.146 | – | 1.75"]}, "run_times": ["PBEsol relaxation of the crystal, in VASP (2 atoms): 621 s on 16 vCPUs (AMD EPYC).", "a search of cuts and their faces on the learned potential PET-OMat (8 atoms): 59 s on 16 vCPUs (Intel Xeon).", "PBEsol relaxation of a slab, in VASP (8 atoms): 302 s on 16 vCPUs (AMD EPYC).", "PBEsol relaxation of a slab, from a shake, in VASP (8 atoms): 1,439 s on 16 vCPUs (AMD EPYC).", "a search of faces in a wider cell on the learned potential PET-OMat (32 atoms): 174 s on 16 vCPUs (AMD EPYC).", "PBEsol relaxation of a slab, in VASP, 2 runs (32 atoms): 1,550 to 2,936 s each on 32 vCPUs (AMD EPYC).", "PBEsol relaxation of a slab, from a shake, in VASP (32 atoms): 11,668 s on 32 vCPUs (AMD EPYC).", "a search of a guest's sites on the learned potential PET-OMat (32 atoms): 32 s on 16 vCPUs (Intel Xeon).", "PBEsol single point of the closed cell, in VASP, 3 runs (32 atoms): 987 to 1,198 s each on 32 vCPUs (AMD EPYC, Intel Xeon).", "PBEsol single point of a slab, in VASP, 4 runs (32 atoms): 1,635 to 2,661 s each on 32 vCPUs (AMD EPYC, Intel Xeon).", "PBEsol single point of a partly opened cut, in VASP, 14 runs (32 atoms): 1,065 to 3,200 s each on 32 vCPUs (AMD EPYC, Intel Xeon).", "r²SCAN relaxation of the crystal, in VASP (2 atoms): 538 s on 16 vCPUs (AMD EPYC).", "r²SCAN single point of the closed cell, in VASP, 2 runs (32 atoms): 1,432 to 3,130 s each on 32 vCPUs (AMD EPYC).", "r²SCAN single point of a slab, in VASP, 4 runs (32 atoms): 1,884 to 3,708 s each on 32 vCPUs (AMD EPYC, Intel Xeon).", "r²SCAN single point of a partly opened cut, in VASP, 2 runs (32 atoms): 2,935 to 3,321 s each on 32 vCPUs (AMD EPYC).", "RPBE relaxation of the crystal, in VASP (2 atoms): 219 s on 16 vCPUs (AMD EPYC).", "RPBE single point of the closed cell, in VASP, 2 runs (32 atoms): 966 to 1,320 s each on 32 vCPUs (AMD EPYC).", "RPBE single point of a slab, in VASP, 4 runs (32 atoms): 1,266 to 2,448 s each on 32 vCPUs (AMD EPYC, Intel Xeon).", "RPBE single point of a partly opened cut, in VASP, 2 runs (32 atoms): 1,412 to 1,791 s each on 32 vCPUs (AMD EPYC, Intel Xeon).", "r²SCAN+rVV10 single point of the closed cell, in VASP, 2 runs (32 atoms): 2,152 to 2,833 s each on 32 vCPUs (AMD EPYC, Intel Xeon).", "r²SCAN+rVV10 single point of a slab, in VASP, 4 runs (32 atoms): 2,270 to 3,948 s each on 32 vCPUs (AMD EPYC, Intel Xeon).", "r²SCAN+rVV10 single point of a partly opened cut, in VASP, 2 runs (32 atoms): 3,358 to 4,910 s each on 32 vCPUs (AMD EPYC).", "PBEsol relaxation of the crystal with its guest, in VASP (32 atoms): 2,885 s on 32 vCPUs (AMD EPYC)."]}